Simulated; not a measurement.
{"subject": "Diffusion of H as an interstitial along the Σ3 (111)[1-10] symmetric tilt boundary of IrAl (CsCl type)", "series": ["Interstitials diffusing along the Σ3 (111)[1-10] symmetric tilt boundary of IrAl (CsCl type), in which the moving element changes", "Diffusion of H as an interstitial along grain boundaries of IrAl (CsCl type), in which the boundary changes"], "method": "Plane-wave PAW r²SCAN in our DFT code, at a cutoff of 570 eV, with no spin–orbit coupling, zero-point energy, tunnelling or entropy. The periodic cell has 128 sites and one defect, 8.5 Å from its images. Its size is fixed, as are the atoms at its second boundary, 14.5 Å away. The perfect crystal's cell has 128 sites, and meshes that are about as dense. A learned potential proposed the defect's forms and the hops between them, some of several atoms at once, within about 4.5 Å of the boundary. An optimiser of ours then relaxed on r²SCAN's forces the forms that might be lowest, and the forms and saddles of the lowest routes, aiming at 0.03 eV/Å, on 6 k-points and with a Gaussian smearing of 0.25 eV. Those runs had no spin. Hops in which atoms pass from site to site in a ring round the cell, or that take an antisite about half its width from the rest of the defect, were left out. Each relaxed hop was traced from end to end, in steps that move no atom by more than about 0.7 Å, so a short one may have no points but its ends and its top. No frequencies were calculated. Each energy is a single point on 32 k-points, with a search for lower electronic states, extrapolated from a smearing of 0.15 eV. There the program solves a few k-points and interpolates to the rest, and the search's trials take a coarser mesh. The other methods are such single points on r²SCAN's deciding structures, on 32 k-points, scaled to their own volume of IrAl: PBEsol (480 eV, lengths × 0.9984) and RPBE (480 eV, lengths × 1.0128). Lengths, charges and moments are r²SCAN's. A route is a chain of hops that carries H on without end, at least partly along the named direction, and its migration barrier is its highest point over that defect's lowest form. Each migration barrier counts from the lowest state in its own cell, so where the boundary binds the mover it can have a higher one than the crystal and still carry more.", "known_errors": "In random cases without a gap, a second search, twice as hard and on another potential, changed the easiest direction's value by 0.03 eV on average (2% of the mean value), and by over 0.1 eV in 4 of 32, and the other direction's by 0.02 eV on average (1% of the mean value), and by over 0.1 eV in 3 of 32. In tests, mostly of metals' grain boundaries, a new search in a cell of about twice the area changed the easiest direction's value by 0.15 eV on average (8% of the mean value), and by over 0.1 eV in 7 of 12, and the other direction's by 0.13 eV on average (6% of the mean value), and by over 0.1 eV in 3 of 11. One ordered boundary or interface at 0 K isn't a real one, which is more disordered and has many routes. Perfect IrAl is barely stable against vacancies, and in r²SCAN slightly unstable. ", "lab_check": "Too few measurements could be compared to pass or fail our migration barriers in conducting compounds. The mean error of r²SCAN was 1.56 eV for 3 loosely measured activation energies of guests in films of TiN (205% of their size, with all of ours too high). Such measurements disagree widely, and a film may have open gaps between its grains.", "clean_boundary": {"method": "r²SCAN", "crystal": "CsCl type", "sigma": 3, "disorientation_deg": 60.0, "energy_J_m2": 1.556, "excess_volume_A": 0.63, "work_of_separation_J_m2": 3.53, "roomiest_hole_radius_A": 2.11, "roomiest_hole_radius_in_the_bulk_A": 1.67, "repeat_in_coincidence_cells": 1, "found_by": "A search of 949 trials on interatomic potentials, ranked by the learned PET-MAD, varied the grains' slide, the boundary's number of atoms and its repeat, at the crystal's composition. r²SCAN relaxed the lowest candidates, and this is the lowest of those that ended soundly, or the simplest that ties with it."}, "in_the_perfect_crystal": [{"defect": "H as an interstitial", "searched": {"PET-MAD": {"starts": 19, "forms": 1, "paths": 6}, "r²SCAN": {"forms": 1, "paths": 1}}, "forms": [{"form": "A", "H": {"neighbours_A": {"Ir": [1.67, 1.67], "Al": [2.14, 2.14, 2.14, 2.15]}, "next_atom_beyond_those_A": 3.33, "Voronoi_volume_A3": 7.6, "Bader_charge_e": -0.31}, "over_the_lowest_form_eV": {"r²SCAN": 0.0}}], "main_hops": [{"hop": 1, "between_forms": ["A", "A"], "atoms_that_move_A": [["H", 2.12]], "H_at_the_top": {"neighbours_A": {"Ir": [1.63, 2.16, 2.17], "Al": [1.77, 1.77]}, "next_atom_beyond_those_A": 2.67, "Voronoi_volume_A3": 7.8, "Bader_charge_e": -0.46}, "top_over_its_two_ends_eV": {"r²SCAN": [0.56, 0.56]}, "top_over_the_lowest_form_eV": {"r²SCAN": 0.56}}], "lowest_route_in_any_direction": {"hops_in_a_repeat": 2, "repeat_A": 2.99, "highest_hop": 1, "migration_barrier_eV": {"r²SCAN": 0.56, "PBEsol": 0.56, "RPBE": 0.55}}}], "at_the_boundary": [{"defect": "H as an interstitial", "searched": {"PET-MAD": {"starts": 42, "forms": 5, "paths": 80}, "r²SCAN": {"forms": 2, "paths": 3, "further_tops_looked_at": 14}}, "forms": [{"form": "A", "H": {"height_A": 0.0, "neighbours_A": {"Ir": [1.77, 1.77]}, "next_atom_beyond_those_A": 2.25, "Voronoi_volume_A3": 10.2, "Bader_charge_e": -0.3}, "over_the_lowest_form_eV": {"r²SCAN": 0.0}}, {"form": "B", "H": {"height_A": 1.44, "neighbours_A": {"Ir": [1.72, 1.82], "Al": [1.91, 1.98]}, "next_atom_beyond_those_A": 2.63, "Voronoi_volume_A3": 9.4, "Bader_charge_e": -0.41}, "over_the_lowest_form_eV": {"r²SCAN": 0.67}}], "main_hops": [{"hop": 1, "between_forms": ["A", "A"], "atoms_that_move_A": [["H", 1.99]], "H_at_the_top": {"height_A": 0.0, "neighbours_A": {"Ir": [1.72, 1.72], "Al": [1.9]}, "next_atom_beyond_those_A": 2.9, "Voronoi_volume_A3": 11.3, "Bader_charge_e": -0.37}, "top_over_its_two_ends_eV": {"r²SCAN": [0.21, 0.21]}, "top_over_the_lowest_form_eV": {"r²SCAN": 0.21}}, {"hop": 2, "between_forms": ["A", "B"], "atoms_that_move_A": [["H", 1.87]], "H_at_the_top": {"height_A": 1.28, "neighbours_A": {"Ir": [1.68, 2.03], "Al": [1.84, 1.93]}, "next_atom_beyond_those_A": 2.57, "Voronoi_volume_A3": 9.8, "Bader_charge_e": -0.46}, "top_over_its_two_ends_eV": {"r²SCAN": [0.68, 0.01]}, "top_over_the_lowest_form_eV": {"r²SCAN": 0.68}}, {"hop": 3, "between_forms": ["A", "B"], "atoms_that_move_A": [["H", 2.38]], "H_at_the_top": {"height_A": 0.83, "neighbours_A": {"Al": [1.78, 1.9], "Ir": [2.02, 2.03]}, "next_atom_beyond_those_A": 2.62, "Voronoi_volume_A3": 10.5, "Bader_charge_e": -0.43}, "top_over_its_two_ends_eV": {"r²SCAN": [0.81, 0.13]}, "top_over_the_lowest_form_eV": {"r²SCAN": 0.81}}], "lowest_route_along_[1-10]": {"hops_in_a_repeat": 3, "repeat_A": {"[1-10]": 2.12, "[11-2]": 3.67}, "highest_hop": 3, "migration_barrier_eV": {"r²SCAN": 0.81, "PBEsol": 0.78, "RPBE": 0.77}}, "lowest_route_along_[11-2]": {"hops_in_a_repeat": 3, "repeat_A": {"[1-10]": 2.12, "[11-2]": 3.67}, "highest_hop": 3, "migration_barrier_eV": {"r²SCAN": 0.81, "PBEsol": 0.78, "RPBE": 0.77}}}], "result": {"in the perfect crystal": {"migration_barrier_eV": {"r²SCAN": 0.56, "PBEsol": 0.56, "RPBE": 0.55}}, "along [1-10]": {"migration_barrier_eV": {"r²SCAN": 0.81, "PBEsol": 0.78, "RPBE": 0.77}}, "along [11-2]": {"migration_barrier_eV": {"r²SCAN": 0.81, "PBEsol": 0.78, "RPBE": 0.77}}, "segregation_energy_eV_negative_if_bound": {"r²SCAN": -1.62, "PBEsol": -1.52, "RPBE": -1.42}, "easiest_top_over_the_lowest_state_in_the_perfect_crystal_eV": {"r²SCAN": -0.82, "PBEsol": -0.73, "RPBE": -0.65}, "easiest_direction_less_the_perfect_crystal_eV": {"r²SCAN": 0.25, "PBEsol": 0.23, "RPBE": 0.21}, "agreement": "The methods agree on the sign. In r²SCAN, PBEsol and RPBE the migration barrier is higher along the boundary. They span 0.04 eV, or 16% of the largest.", "with_the_segregation_energy_counted": {"about": "That difference plus the segregation energy is the change in the activation energy of the flux that this defect carries, while it's dilute and in equilibrium with the perfect crystal. A strongly bound one soon fills its sites, and then gains less. Another defect may carry more.", "easiest_direction_less_the_perfect_crystal_eV": {"r²SCAN": -1.38, "PBEsol": -1.29, "RPBE": -1.2}, "agreement": "The methods agree on the sign. In r²SCAN, PBEsol and RPBE that flux has a lower activation energy along the boundary. They span 0.18 eV, or 13% of the largest."}, "second_code": "On the same structures and the relaxations' k-points, r²SCAN gives the easiest route a migration barrier of 0.80 eV in our DFT code and 0.79 eV in VASP, 1% apart.", "log10_rates": {"about": "The common logarithm of (kT/h) exp(−E/kT), per second, with that migration barrier as E. The prefactor is assumed, and entropies and correlation are left out, so it may be off by a few powers of ten. It's for a defect that is already there.", "at_100_C": {"easiest direction": {"r²SCAN": 2.0, "PBEsol": 2.4, "RPBE": 2.5, "spread": 0.5}, "perfect crystal": {"r²SCAN": 5.3, "PBEsol": 5.3, "RPBE": 5.5, "spread": 0.2}}, "at_400_C": {"easiest direction": {"r²SCAN": 7.1, "PBEsol": 7.3, "RPBE": 7.4, "spread": 0.3}, "perfect crystal": {"r²SCAN": 9.0, "PBEsol": 9.0, "RPBE": 9.0, "spread": 0.0}}}}, "structures": {"of": "H as an interstitial, at the boundary, relaxed in r²SCAN", "cell_A": [[8.4672, 0.0, 0.0], [4.2336, 7.3328, 0.0], [0.0, 0.0, 28.9184]], "boundary_at_z_A": 14.46, "symbols": "Al Ir Al Al Ir Al Ir Al Al Ir Al Ir Al Al Ir Al Ir Al Al Ir Ir Al Ir Al Ir Al Ir Al Ir Al Ir Al Ir Al Ir Al Ir Al Ir Al Ir Al Ir Al Ir Al Ir Ir Al Ir Al Ir Al Ir Al Ir Al Ir Al Ir Al Ir Al Ir Al Ir Al Ir Al Ir Al Ir Al Ir Ir Al Ir Al Ir Al Ir Al Ir Al Ir Al Ir Al Ir Al Ir Al Ir Al Ir Al Ir Al Ir Al Ir Ir Al Ir Al Ir Al Ir Al Ir Al Ir Al Ir Al Ir Al Ir Al Ir Al Ir Al Ir Al Ir Al Ir H", "lowest_form_A": [[3.18, 0.61, 0.0], [3.18, 3.06, 1.29], [1.06, 1.83, 1.96], [1.06, 1.83, 26.96], [3.18, 3.06, 27.63], [5.29, 4.28, 0.0], [5.29, 6.72, 1.29], [3.18, 5.5, 1.96], [3.18, 5.5, 26.96], [5.29, 6.72, 27.63], [7.41, 0.61, 0.0], [7.41, 3.06, 1.29], [5.29, 1.83, 1.96], [5.29, 1.83, 26.96], [7.41, 3.06, 27.63], [9.53, 4.28, 0.0], [9.53, 6.72, 1.29], [7.41, 5.5, 1.96], [7.41, 5.5, 26.96], [9.53, 6.72, 27.63], [3.18, 0.61, 2.97], [3.18, 3.06, 3.78], [1.06, 1.83, 4.66], [3.18, 0.61, 5.48], [3.18, 3.06, 6.37], [1.06, 1.84, 7.22], [3.18, 0.61, 8.07], [3.18, 3.06, 8.96], [1.06, 1.84, 9.79], [3.18, 0.61, 10.67], [3.18, 3.06, 11.48], [1.07, 1.83, 12.49], [3.19, 0.61, 13.17], [3.17, 3.07, 14.46], [3.19, 0.61, 15.75], [1.07, 1.83, 16.42], [3.18, 3.06, 17.44], [3.18, 0.61, 18.25], [1.06, 1.84, 19.13], [3.18, 3.06, 19.96], [3.18, 0.61, 20.85], [1.06, 1.83, 21.7], [3.18, 3.06, 22.55], [3.18, 0.61, 23.43], [1.06, 1.83, 24.26], [3.18, 3.06, 25.14], [3.18, 0.61, 25.95], [5.29, 4.28, 2.96], [5.29, 6.72, 3.78], [3.18, 5.5, 4.66], [5.29, 4.28, 5.48], [5.29, 6.72, 6.37], [3.18, 5.5, 7.22], [5.29, 4.28, 8.07], [5.3, 6.72, 8.96], [3.18, 5.5, 9.79], [5.3, 4.28, 10.67], [5.3, 6.72, 11.49], [3.18, 5.5, 12.5], [5.3, 4.28, 13.17], [5.26, 6.75, 14.46], [5.3, 4.28, 15.75], [3.18, 5.5, 16.42], [5.3, 6.72, 17.43], [5.3, 4.28, 18.25], [3.18, 5.5, 19.13], [5.3, 6.72, 19.96], [5.29, 4.28, 20.85], [3.18, 5.5, 21.7], [5.29, 6.72, 22.55], [5.29, 4.28, 23.43], [3.18, 5.5, 24.26], [5.29, 6.72, 25.14], [5.29, 4.28, 25.95], [7.41, 0.61, 2.96], [7.41, 3.06, 3.78], [5.29, 1.83, 4.66], [7.41, 0.61, 5.48], [7.41, 3.06, 6.37], [5.29, 1.84, 7.22], [7.41, 0.61, 8.07], [7.41, 3.06, 8.96], [5.29, 1.84, 9.78], [7.41, 0.61, 10.65], [7.41, 3.06, 11.48], [5.28, 1.84, 12.44], [7.42, 0.61, 13.12], [7.47, 3.19, 14.46], [7.42, 0.61, 15.8], [5.28, 1.84, 16.48], [7.41, 3.06, 17.44], [7.41, 0.61, 18.27], [5.29, 1.84, 19.14], [7.41, 3.06, 19.96], [7.41, 0.61, 20.85], [5.29, 1.84, 21.7], [7.41, 3.06, 22.55], [7.41, 0.61, 23.44], [5.29, 1.83, 24.26], [7.41, 3.06, 25.14], [7.41, 0.61, 25.95], [9.52, 4.28, 2.96], [9.53, 6.72, 3.78], [7.41, 5.5, 4.66], [9.53, 4.28, 5.48], [9.53, 6.72, 6.37], [7.41, 5.5, 7.22], [9.53, 4.28, 8.07], [9.53, 6.72, 8.96], [7.41, 5.5, 9.78], [9.53, 4.28, 10.66], [9.52, 6.72, 11.48], [7.41, 5.5, 12.47], [9.53, 4.28, 13.15], [9.45, 6.62, 14.46], [9.53, 4.28, 15.77], [7.41, 5.5, 16.45], [9.52, 6.72, 17.44], [9.53, 4.28, 18.26], [7.41, 5.5, 19.14], [9.53, 6.72, 19.96], [9.53, 4.28, 20.85], [7.41, 5.5, 21.7], [9.53, 6.72, 22.55], [9.53, 4.28, 23.44], [7.41, 5.5, 24.26], [9.53, 6.72, 25.14], [9.52, 4.28, 25.95], [6.42, 1.19, 14.46]], "top_of_the_easiest_route_A": [[3.18, 0.61, 0.0], [3.18, 3.06, 1.29], [1.06, 1.83, 1.96], [1.06, 1.83, 26.96], [3.18, 3.06, 27.63], [5.29, 4.28, 0.0], [5.29, 6.72, 1.29], [3.18, 5.5, 1.96], [3.18, 5.5, 26.96], [5.29, 6.72, 27.63], [7.41, 0.61, 0.0], [7.41, 3.06, 1.29], [5.29, 1.83, 1.96], [5.29, 1.83, 26.96], [7.41, 3.06, 27.63], [9.53, 4.28, 0.0], [9.53, 6.72, 1.29], [7.41, 5.5, 1.96], [7.41, 5.5, 26.96], [9.53, 6.72, 27.63], [3.18, 0.62, 2.96], [3.18, 3.07, 3.78], [1.06, 1.85, 4.66], [3.18, 0.63, 5.48], [3.18, 3.08, 6.37], [1.06, 1.86, 7.22], [3.18, 0.64, 8.07], [3.18, 3.09, 8.95], [1.06, 1.87, 9.8], [3.18, 0.65, 10.67], [3.17, 3.1, 11.48], [1.06, 1.83, 12.54], [3.33, 0.66, 13.17], [3.17, 3.06, 14.48], [3.16, 0.56, 15.78], [1.06, 1.78, 16.44], [3.18, 3.02, 17.44], [3.18, 0.57, 18.26], [1.06, 1.8, 19.14], [3.18, 3.02, 19.96], [3.18, 0.58, 20.85], [1.06, 1.81, 21.7], [3.18, 3.04, 22.55], [3.18, 0.6, 23.44], [1.06, 1.82, 24.26], [3.18, 3.04, 25.14], [3.18, 0.6, 25.96], [5.29, 4.28, 2.96], [5.29, 6.73, 3.78], [3.18, 5.52, 4.66], [5.29, 4.3, 5.48], [5.29, 6.75, 6.37], [3.18, 5.53, 7.22], [5.3, 4.31, 8.07], [5.3, 6.76, 8.97], [3.19, 5.54, 9.79], [5.3, 4.34, 10.66], [5.3, 6.78, 11.54], [3.16, 5.54, 12.51], [5.3, 4.36, 13.18], [5.3, 6.77, 14.47], [5.29, 4.23, 15.74], [3.19, 5.46, 16.44], [5.3, 6.67, 17.45], [5.3, 4.24, 18.25], [3.18, 5.47, 19.14], [5.3, 6.69, 19.97], [5.29, 4.25, 20.85], [3.18, 5.48, 21.7], [5.29, 6.7, 22.55], [5.29, 4.26, 23.44], [3.18, 5.49, 24.26], [5.29, 6.71, 25.14], [5.29, 4.27, 25.96], [7.41, 0.62, 2.96], [7.41, 3.07, 3.78], [5.29, 1.85, 4.65], [7.41, 0.63, 5.48], [7.41, 3.08, 6.37], [5.3, 1.86, 7.2], [7.41, 0.64, 8.07], [7.42, 3.09, 8.95], [5.3, 1.88, 9.75], [7.42, 0.65, 10.67], [7.42, 3.1, 11.48], [5.3, 2.0, 12.3], [7.26, 0.66, 13.17], [7.43, 3.06, 14.48], [7.43, 0.56, 15.78], [5.29, 1.8, 16.43], [7.41, 3.02, 17.44], [7.41, 0.57, 18.26], [5.3, 1.8, 19.13], [7.41, 3.02, 19.96], [7.41, 0.58, 20.85], [5.29, 1.81, 21.7], [7.41, 3.04, 22.55], [7.41, 0.6, 23.44], [5.29, 1.82, 24.26], [7.41, 3.04, 25.14], [7.41, 0.6, 25.95], [9.53, 4.28, 2.96], [9.53, 6.73, 3.78], [7.41, 5.52, 4.66], [9.53, 4.3, 5.48], [9.53, 6.74, 6.37], [7.41, 5.53, 7.22], [9.53, 4.31, 8.07], [9.53, 6.75, 8.94], [7.4, 5.54, 9.79], [9.53, 4.32, 10.66], [9.53, 6.75, 11.41], [7.43, 5.54, 12.5], [9.53, 4.29, 13.16], [9.53, 6.55, 14.66], [9.53, 4.21, 15.78], [7.4, 5.46, 16.44], [9.53, 6.69, 17.44], [9.53, 4.24, 18.27], [7.41, 5.47, 19.14], [9.53, 6.69, 19.97], [9.53, 4.25, 20.85], [7.41, 5.48, 21.7], [9.53, 6.7, 22.55], [9.53, 4.26, 23.44], [7.41, 5.49, 24.26], [9.53, 6.71, 25.14], [9.52, 4.27, 25.96], [5.3, 0.81, 13.63]]}, "run_times": ["search for forms and paths on the learned potential PET-MAD (129 atoms): 1,057 s on 16 vCPUs (AMD EPYC).", "r²SCAN relaxations of forms, paths and saddles in our DFT code, 13 runs (129 atoms): 148 to 2,816 s each on 8 vCPUs (AMD EPYC, Intel Xeon).", "search for forms and paths on the learned potential PET-MAD, 9 runs (129 atoms): 2 to 318 s each on 8 vCPUs (AMD EPYC, Intel Xeon).", "r²SCAN single point, with a search for lower electronic states, in our DFT code, 5 runs (129 atoms): 38 to 50 s each on one H100.", "PBEsol stresses of the perfect crystal, for its lattice, in our DFT code (2 atoms): 8 s on 16 vCPUs (AMD EPYC).", "PBEsol single point, with a search for lower electronic states, in our DFT code, 4 runs (129 atoms): 20 to 28 s each on one H100.", "RPBE stresses of the perfect crystal, for its lattice, in our DFT code (2 atoms): 8 s on 16 vCPUs (AMD EPYC).", "RPBE single point, with a search for lower electronic states, in our DFT code, 4 runs (129 atoms): 22 to 33 s each on one H100.", "r²SCAN single point, with a search for lower electronic states, in our DFT code (128 atoms): 44 s on one H200.", "PBEsol single point, with a search for lower electronic states, in our DFT code (128 atoms): 281 s on 16 vCPUs (Intel Xeon).", "RPBE single point, with a search for lower electronic states, in our DFT code (128 atoms): 411 s on 16 vCPUs (Intel Xeon).", "r²SCAN single point, with a search for lower electronic states, in our DFT code, 3 runs (128 to 129 atoms): 322 to 1,045 s each on 16 vCPUs (AMD EPYC, Intel Xeon).", "PBEsol single point, with a search for lower electronic states, in our DFT code (128 atoms): 20 s on one H200.", "RPBE single point, with a search for lower electronic states, in our DFT code (128 atoms): 28 s on one H200."]}